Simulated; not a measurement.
{"series": "Adsorption of compounds of Zr on Si(111), with one CH₃ on each top Si atom", "what_changes": "the ligands", "about": "These values are gathered from the members' own records, and the series may have further members that aren't given here. A pair of members is compared in the methods that have both. The methods disagree on it if two put it in opposite orders, each by more than any stated margin, and it's otherwise too close to tell if one is within that margin. Signs are counted likewise. A percentage is null where the mean size is within the margin. Agreement between methods doesn't show that they're right.", "quantities": [{"quantity": "adsorption energy, in eV", "methods_and_checks": ["Plane-wave PAW DFT, with one adsorbate in a periodic slab's cell. A learned potential proposed the poses, r²SCAN+rVV10 relaxed the best, and the other functionals took its lowest structure, which they relaxed again on metals and left as it was elsewhere, so another form may be lower in them. Each value is for the lowest structure found in which the adsorbate stays whole, counted from the clean slab and the free adsorbate, and is negative for binding. A member that reacted in every start, or in effect in its lowest structure, is missing. Reactions weren't searched for and no barrier was calculated, so a member with no remark on a lower product may be only metastable too. Members can also differ in their cell, as each one's coverage shows, and unlike surfaces in their slab's thickness and in how fully they're ended."], "members": [{"member": "ZrCl4", "note": "0.9 per nm²; no bond to the surface; its class is unchecked against measurements", "r²SCAN+rVV10": -0.39, "rev-vdW-DF2": -0.34, "RPBE-D3": -0.37, "HSE06-D3": -0.48, "ωB97M-V": -0.44}, {"member": "Zr(NMe2)4", "note": "0.9 per nm²; no bond to the surface; its class is unchecked against measurements", "r²SCAN+rVV10": -0.59, "rev-vdW-DF2": -0.5, "RPBE-D3": -0.54, "HSE06-D3": -0.61, "ωB97M-V": -0.67}, {"member": "ZrCp(NMe2)3", "note": "0.9 per nm²; no bond to the surface; its class is unchecked against measurements", "r²SCAN+rVV10": -0.58, "rev-vdW-DF2": -0.53, "RPBE-D3": -0.56, "HSE06-D3": -0.61, "ωB97M-V": -0.68}, {"member": "Zr(NEtMe)4", "note": "0.7 per nm²; no bond to the surface; its class is unchecked against measurements. ", "r²SCAN+rVV10": -0.66, "rev-vdW-DF2": -0.6, "RPBE-D3": -0.62, "HSE06-D3": -0.69, "ωB97M-V": -0.76}], "agreement": {"margin": 0.05, "all methods": {"on_each_member's_sign": {"agree": 4, "disagree": 0}, "on_each_pair's_order": {"agree": 5, "disagree": 0, "too_close_to_tell": 1}}, "rev-vdW-DF2 against r²SCAN+rVV10": {"on_each_member's_sign": {"agree": 4, "disagree": 0}, "on_each_pair's_order": {"agree": 5, "disagree": 0, "too_close_to_tell": 1}, "mean_difference": 0.0625, "mean_absolute_difference_as_percent_of_the_mean_size": 11.3, "mean_absolute_difference_in_changes_between_members_as_percent_of_their_mean_size": 15.9}, "RPBE-D3 against r²SCAN+rVV10": {"on_each_member's_sign": {"agree": 4, "disagree": 0}, "on_each_pair's_order": {"agree": 5, "disagree": 0, "too_close_to_tell": 1}, "mean_difference": 0.0325, "mean_absolute_difference_as_percent_of_the_mean_size": 5.9, "mean_absolute_difference_in_changes_between_members_as_percent_of_their_mean_size": 13.4}, "HSE06-D3 against r²SCAN+rVV10": {"on_each_member's_sign": {"agree": 4, "disagree": 0}, "on_each_pair's_order": {"agree": 5, "disagree": 0, "too_close_to_tell": 1}, "mean_difference": -0.0425, "mean_absolute_difference_as_percent_of_the_mean_size": 7.7, "mean_absolute_difference_in_changes_between_members_as_percent_of_their_mean_size": 25.6}, "ωB97M-V against r²SCAN+rVV10": {"on_each_member's_sign": {"agree": 4, "disagree": 0}, "on_each_pair's_order": {"agree": 5, "disagree": 0, "too_close_to_tell": 1}, "mean_difference": -0.0825, "mean_absolute_difference_as_percent_of_the_mean_size": 14.9, "mean_absolute_difference_in_changes_between_members_as_percent_of_their_mean_size": 20.7}}}]}